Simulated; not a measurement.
{"formula": "TlBa2InO5", "space_group": "Ima2", "property": "Bader charges", "method": {"name": "r²SCAN, with Bader's analysis of the density", "program": "our DFT code", "known_error": "In our tests on over 100 crystals, our DFT code's and VASP's mean charges of an element differed by 0.01 e in the median, and by about 0.3 e at most, in perchlorates, where our DFT code's match a calculation with all the electrons."}, "notes": ["Sites are numbered by element in the order of the structure's list, and are given only where an element's atoms differ by 0.05 e or more.", "A Bader charge is not an oxidation state: in a salt it's usually smaller, and in an alloy it also counts how the atoms share the space.", "Our own script averages the atoms' charges, and gives any maximum of the density on a bond between two like atoms of a non-metal or metalloid to those atoms.", "The values leave out spin–orbit coupling.", "The remaining notes are on the crystal's structure and ground state.", "The gap of an oxide of Zn, Cd, In or tetravalent Sn in r²SCAN is often half the real one."], "structure": {"cell": {"a": 17.217, "b": 6.062, "c": 5.967}, "sites": [["Tl", "4b", 0.25, 0.0491, 0], ["Ba", "8c", 0.1082, 0.5097, 0.0247], ["In", "4a", 0, 0, 0.0276], ["O", "4b", 0.25, 0.1077, 0.6305], ["O", "8c", 0.006, 0.2467, 0.7746], ["O", "8c", 0.1329, 0.5434, 0.5468]], "relaxed_in": "r²SCAN", "starting_structure": "a guess, made by putting other elements into another crystal's structure, and relaxing or resizing it with learned potentials"}, "values": {"mean_charges_e": {"Tl": 1.38, "Ba": 1.57, "In": 1.93, "O": -1.29}, "charges_of_unlike_sites_e": {"O1": -1.24, "O2": -1.37, "O3": -1.23}, "mean_basin_volumes_Å3": {"Tl": 21.8, "Ba": 23.7, "In": 11.4, "O": 15.0}}, "ground_state": {"method": "r²SCAN", "program": "our DFT code", "energy_above_hull_meV_per_atom": 0, "magnetic_order": "none"}, "run_times": {"this_property": ["Our DFT code, r²SCAN single point with Bader charges (18 atoms, 144 k-points): 29 s on 4 vCPUs (AMD EPYC)."]}}